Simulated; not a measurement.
{"reaction": "Rh(C2H4)Cp + SiHCl3 → RhH(SiCl3)(C2H4)Cp", "what": "Oxidative addition in the gas: the metal inserts into the Si–H bond of SiHCl3.", "abbreviations": {"Cp": "cyclopentadienyl, C5H5"}, "about": "One reaction of two uncharged molecules in the gas. The first is a precursor for atomic layer or chemical vapour deposition, a fragment of one or the product of its earlier exchanges, and the other a co-reactant, etchant, by-product or radical that it may meet. Such reactions run where doses overlap, and are only analogues of those on a surface. The reaction was listed by rule, so the same pair may react faster in another way, and its molecules may never have been made. Each is taken as a monomer, though some, such as BH3 and many of Al's, dimerise. Formulas show which atoms are joined, and no multiple bonds.", "method": {"program": "PySCF 2.15.1, in Gaussian basis sets with density fitting. Elements beyond Kr have scalar-relativistic core potentials, and lighter ones no relativity.", "search": "The learned potential OrbMol-v2 searched each molecule's shapes, conformers and spins. It sought the path from random guesses with the bonds half made, and by drawing the free molecules together, and followed each saddle down on both sides. Isomers of one complex are taken to interconvert freely.", "structures": "The lowest few forms of each molecule and the lowest path's saddles were relaxed in ωB97X-D3(BJ), in def2-TZVP with def2-SVP on C and H. So were that path's intermediates, and the reactants' complex and the deepest one where the potential binds them by over 34 kJ/mol, in one whole spin. That functional also gave the harmonic vibrations (by finite differences), the dipoles, the Mayer bond orders and the Hirshfeld charges, whose free atoms are spherical, spin-restricted Hartree–Fock ones.", "energies": "Single points on those structures in def2-TZVPD, with no counterpoise correction. ωB97M-V is the main method, and each molecule has the spin that is lowest in it. Open shells are unrestricted, and so is a singlet saddle, pair's complex or molecule with a partly filled d shell, where ωB97X-D3(BJ) finds that lower. Those states were tested for stability only in that functional, from which the others start. The d⁰ molecules of Cr, Ru and Os were tested too, unless a doubt says otherwise, but are taken as open shells only where all four functionals prefer that by 8 kJ/mol or more, since exact exchange favours it. Other singlet molecules are restricted and untested. r²SCAN has no exact exchange, and usually puts barriers too low. Spin–orbit coupling is left out, but for the levels of free O, OH and halogen atoms, which are from separate first-order PBE0 runs in our DFT code.", "thermal_terms": "Ideal gases at 1 bar, of rigid rotors with unscaled harmonic vibrations, each in one conformer. The entropy of modes under about 100 cm⁻¹ is damped by Grimme's formula. All the methods share these terms.", "rates": "Transition-state theory from the free reactants over each saddle, with Eckart's tunnelling. That is in series with their meeting, as hard spheres 5 Å across, and with the products' parting, by detailed balance with such a meeting (or for a single product, with its falling apart at kT/h). They're forward rates, in the limit of high pressure, with any complex in a steady state. An error of 10 kJ/mol changes one eightfold at 300 °C. The shared entropies' error can be tenfold too, and isn't in the spread."}, "known_errors": ["Against measurements on small molecules, ωB97M-V missed three of our five marks. Its reaction enthalpies are off by 7 kJ/mol on average (8%) in 27 cases with no transition metal, which passed, and by 20 (24%) in 14 with one, which missed. Its 16 rates of abstraction are off threefold on average, which passed. Its 12 other rates are off twentyfold, and their changes between like cases by 106%, which missed. The worst are its only two of transition metals: Ti(NMe2)4 with NH3 is ten million times too slow, for no known reason, and Fe(CO)4 with H2, which changes spin, 20,000 times too fast. Its 20 activation energies are off by 7 kJ/mol (42%), which missed. In that order CCSD(T), which lacks that Ti case, is off by 6%, 16%, elevenfold, eightfold and 21%. Four more cases have no calculated rate. Nearly all the rates are of silanes and germanes, and none is of Mo, W, Ru, Rh or Ir, nor of an exchange between centres, a silylation, an addition to an oxo or a transfer of O.", "In 47 random cases with a rate, most of them small, a separate search from other random starts gave one over ten times higher in 1 (2%), by 300,000 times, and over ten times lower in 2.", "DFT refines only the potential's lowest saddle for a stage, unless that fails. "], "molecules": {"Rh(C2H4)Cp": {"spin": "singlet", "other_spins_over_it_kJ_mol": {"triplet": {"ωB97M-V": 27.5, "PW6B95-D3(BJ)": 28.3, "PBE0-D3(BJ)": 26.4, "r²SCAN-D4": 26.0}}, "charges_e": ["Rh +0.31"], "dipole_D": 0.88, "symmetry_number": 1}, "SiHCl3": {"spin": "singlet", "reacting_bonds": ["Si–H 1.47 Å, order 0.94"], "charges_e": ["Si +0.35"], "dipole_D": 0.83, "symmetry_number": 3}, "RhH(SiCl3)(C2H4)Cp": {"spin": "singlet", "reacting_bonds": ["Rh–Si 2.24 Å, order 0.89", "Rh–H 1.55 Å, order 0.71"], "charges_e": ["Rh +0.29"], "dipole_D": 5.4, "symmetry_number": 1}}, "the_parted_bond_in_the_product": "Si–H 2.18 Å, order 0.20", "reaction_enthalpy_at_298_K_kJ_mol": {"ωB97M-V": -206.9, "PW6B95-D3(BJ)": -199.5, "PBE0-D3(BJ)": -214.3, "r²SCAN-D4": -222.7, "range": "23.2 kJ/mol, 11% of their mean size", "signs": "agree"}, "of_which_zero_point_kJ_mol": 8.1, "reaction_entropy_at_298_K_J_mol_K": -179.8, "ωB97M-V_reaction_free_energy_at_1_bar_kJ_mol": {"100 °C": -139.1, "200 °C": -120.2, "300 °C": -101.4, "400 °C": -82.7}, "paths": [{"whole_spin": "singlet", "tries": 88, "path": "The lowest found. A lower one may exist.", "stages": [{"saddle_between": "the reactants' complex and the product, by descents in DFT", "imaginary_mode_cm-1": "162i", "enthalpy_over_the_free_reactants_at_298_K_kJ_mol": {"ωB97M-V": -23.7, "PW6B95-D3(BJ)": -26.0, "PBE0-D3(BJ)": -26.6, "r²SCAN-D4": -28.3, "range": "4.6 kJ/mol, 18% of their mean size", "signs": "agree"}, "of_which_zero_point_kJ_mol": 1.8, "entropy_at_298_K_J_mol_K": -172.3, "parting": ["Si–H 1.48 Å, order 0.88"], "forming": ["Rh–Si 3.11 Å, order 0.09", "Rh–H 2.31 Å, order 0.07"], "charge_on_the_first_reactants_atoms_e": -0.04, "structure_Å": "Rh 0.00 0.00 0.00; C -0.22 0.05 -2.06; H 0.27 -0.80 -2.55; H 0.06 1.02 -2.49; C -1.49 -0.13 -1.44; H -1.96 -1.12 -1.48; H -2.20 0.70 -1.40; C 1.48 1.58 0.61; H 2.33 1.88 0.00; C 1.47 0.61 1.63; H 2.32 0.01 1.95; C 0.14 0.56 2.23; H -0.15 -0.08 3.06; C -0.68 1.47 1.55; H -1.73 1.68 1.76; C 0.11 2.03 0.47; H -0.24 2.80 -0.23; Cl 0.75 -3.01 2.75; Si -0.05 -2.98 0.89; H -1.06 -1.91 0.77; Cl 1.43 -2.64 -0.46; Cl -0.88 -4.79 0.51"}], "lowest_complexes_found": [{"what": "the reactants' complex", "enthalpy_over_the_free_reactants_at_298_K_kJ_mol": {"ωB97M-V": -57.9, "PW6B95-D3(BJ)": -58.2, "PBE0-D3(BJ)": -59.7, "r²SCAN-D4": -60.8, "range": "2.9 kJ/mol, 5% of their mean size", "signs": "agree"}, "entropy_at_298_K_J_mol_K": -170.2, "parting": ["Si–H 1.46 Å, order 0.94"], "forming": ["Rh–Si 3.10 Å, order 0.12", "Rh–H 3.13 Å, order 0.00"], "other_bonds_between_the_two": ["Rh–Cl 2.43 Å, order 0.37"], "charge_on_the_first_reactants_atoms_e": -0.07}]}], "rates": {"°C": [100, 200, 300, 400], "log10_rate_constant_cm3_per_molecule_and_s": {"ωB97M-V": [-12.3, -12.9, -13.3, -13.6], "PW6B95-D3(BJ)": [-11.9, -12.7, -13.1, -13.4], "PBE0-D3(BJ)": [-11.8, -12.6, -13.1, -13.4], "r²SCAN-D4": [-11.6, -12.4, -12.9, -13.3], "range": [0.7, 0.5, 0.4, 0.3]}, "ωB97M-V_log10_chance_per_collision": [-2.7, -3.4, -3.8, -4.1], "ωB97M-V_limited_at_300_°C_by": "a saddle", "ωB97M-V_tunnelling_factor_at_the_highest_saddle": [1.0, 1.0, 1.0, 1.0]}, "doubts": ["A single product has to lose its energy in collisions, so at a reactor's low pressure the rate can be far lower, or the product may fall apart in another way.", "Some of these results are doubtful; see the notes after them."], "notes_on_the_results": {"doubts": ["Its highest saddle lies below the free reactants in electronic energy, where transition-state theory overstates the rate."]}, "run_times": ["search over shapes, conformers and spins, with the learned potential OrbMol-v2, 3 runs (5 to 22 atoms): 15 to 232 s each on 4 vCPUs (AMD EPYC, Intel Xeon).", "ωB97X-D3(BJ) relaxations and vibrations, and single points in four functionals, in PySCF, 2 runs (5 to 17 atoms): 83 to 2,237 s each on 8 vCPUs (AMD EPYC, Intel Xeon).", "ωB97X-D3(BJ) relaxations and vibrations, and single points in four functionals, in PySCF (22 atoms): 4,789 s on 16 vCPUs (AMD EPYC).", "search for a reaction's path, with the learned potential OrbMol-v2 (22 atoms): 533 s on 16 vCPUs (AMD EPYC).", "ωB97X-D3(BJ) single points along a path, and a saddle search from its top, in PySCF (22 atoms): 21,962 s on 16 vCPUs (AMD EPYC).", "ωB97X-D3(BJ) relaxation of a complex, its vibrations, and single points in four functionals, in PySCF (22 atoms): 5,481 s on 16 vCPUs (Intel Xeon)."]}